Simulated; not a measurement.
{"formula": "FrScF4", "space_group": "Cmcm", "property": "relaxed structure and formation energy", "method": {"name": "r²SCAN", "program": "dft", "known_error": "On oxides and halides in our tests, it missed measured formation enthalpies by 0.07 eV per atom and volumes by 1% on average."}, "notes": ["The values with spin–orbit coupling rest on a further run, with no atom moved. All the others leave it out.", "The hull is built from a list of measured and predicted phases of these elements, in the same method. Most of those were relaxed by a learned potential and then loosely by DFT, which in a few left the potential's cell as it was.", "A label such as F1 counts that element's sites, in the structure's order.", "Nearly all the compounds of Fr from which the hull is built are copies of like elements' compounds, so a missing competing phase is likelier than usual.", "Francium has no stable isotope, so this crystal is radioactive.", "The gap of a halide in r²SCAN is typically 25 to 35% too narrow, by our tests.", "With spin–orbit coupling a gap in r²SCAN is usually too narrow, so it needn't be nearer the real one than the gap without."], "values": {"formation_energy_eV_per_atom": -3.856, "energy_above_hull_meV_per_atom": 4, "band_gap_eV": 6.54, "gap_is_direct": false, "least_direct_gap_eV": 6.68, "density_g_per_cm3": 4.7, "volume_Å3_per_atom": 20.24, "magnetic_order": "none", "formation_energy_with_spin_orbit_eV_per_atom": -3.856, "band_gap_with_spin_orbit_eV": 6.35, "least_direct_gap_with_spin_orbit_eV": 6.42, "dimensions_of_bonding": 3, "is_polar": false, "nearest_neighbours_Å": {"Sc–F": 1.97, "Fr–F": 3.02}, "neighbours": {"Fr": "6 F (2 at 3.02 and 4 at 3.07 Å) [FrF₆ trigonal prism; 4 more F at 3.59 to 3.63 Å]", "Sc": "6 F (2 at 1.97, 2 at 2.05 and 2 at 2.06 Å) [ScF₆ octahedron]", "F1": "2 Sc at 2.06 Å (180° apart)", "F2": "2 Sc at 2.05 Å (177° apart)", "F3": "1 Sc at 1.97 Å and 3 Fr (1 at 3.02 and 2 at 3.07 Å)"}, "lowest_mixture_of_other_formulas": [{"formula": "Fr2ScF5", "space_group": "P4/mmm", "share_of_atoms": 0.533, "formation_energy_eV_per_atom": -3.639, "structure_is_by_analogy": true}, {"formula": "FrSc3F10", "space_group": "Pmma", "share_of_atoms": 0.467, "formation_energy_eV_per_atom": -4.111, "structure_is_by_analogy": true}], "energy_above_that_mixture_meV_per_atom": 4}, "structure": {"cell": {"a": 4.124, "b": 14.364, "c": 8.201}, "sites": [["Fr", "4c", 0, 0.2912, 0.25], ["Sc", "4a", 0, 0, 0], ["F", "4b", 0, 0.5, 0], ["F", "4c", 0, -0.0042, 0.25], ["F", "8f", 0, 0.1373, 0.5019]], "relaxed_in": "r²SCAN", "before_relaxation": {"source": "a guess, made by putting other elements into another crystal's structure, with its cell estimated from like compounds, by learned potentials and a fit to DFT's volumes", "space_group": "Cmcm", "cell": {"a": 4.158, "b": 14.082, "c": 8.261}, "sites": [["Fr", "4c", 0, 0.2799, 0.25], ["Sc", "4a", 0, 0, 0], ["F", "4b", 0, 0.5, 0], ["F", "4c", 0, 0.0119, 0.25], ["F", "8f", 0, 0.1411, 0.5223]]}}, "notes_on_the_results": {"notes": ["DFT reaches this structure both by itself and after a learned potential has taken the relaxation's first steps. No distortion of lower symmetry was looked for, except any that an order of spins or orbitals brings, so the crystal may be unstable against one.", "Through its 6 F, Sc shares corners with 4 Sc (Sc–F–Sc 177 to 180°). That count leaves out Fr.", "The formation energy is relative to bcc Fr (a calculated form, as the solid has never been made), hcp Sc (ferromagnetic in r²SCAN, unlike the real metal; the moments lower that metal by about 40 meV per Sc atom) and F₂ molecules.", "Another structure of this formula, one built by analogy in space group C2/m, lies 4 meV per atom above the crystal, which counts as a tie, and its volume is about 2% smaller.", "No moments survive from a start with parallel spins.", "The band gap is indirect, from a point near k = (0.46, 0, 0.03) to the zone-boundary point k = (0, 1, 0). The least direct gap lies at Γ. Here k is in the reciprocal axes of the conventional cell."]}, "run_times": {"relaxation_and_ground_state": ["The learned potential PET-MAD, first guess at the structure, which DFT may not use (12 atoms): 15 s on 4 vCPUs (Intel Xeon).", "r²SCAN single point, 4 runs (12 atoms): from 5 s (45 k-points) to 19 s (48 k-points, spin-polarised) on 4 vCPUs (AMD EPYC), summing to 55 s.", "r²SCAN relaxation, 3 runs (12 atoms): from 16 s (45 k-points, 4 steps) to 2.0 min (48 k-points, 10 steps) on 4 vCPUs, summing to 2.9 min.", "r²SCAN single point with band energies (12 atoms, 48 k-points, bands at 73 k-points): 7 s on 16 vCPUs (AMD EPYC).", "r²SCAN single point with band energies, 2 runs (12 atoms, 48 k-points): 9 s (bands at 15 k-points) and 19 s (bands at 28 k-points) on 4 vCPUs.", "r²SCAN+SOC single point with band energies, 2 runs (12 atoms, 45 k-points): 50 s (bands at 11 k-points) and 2.7 min (with a search for the band edges over many further k-points) on 16 vCPUs (Intel Xeon).", "Together these used 77 vCPU-minutes."]}}